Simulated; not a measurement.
{"series": "Clusters of 6 atoms on β-Si₃N₄(10-10) with 4.5 NH₂ and 4.5 NH per nm²", "what_changes": "the metal", "about": "These values are gathered from the members' own records, and the series may have further members that aren't given here. A pair of members is compared in the methods that have both. The methods disagree on it if two put it in opposite orders, each by more than any stated margin, and it's otherwise too close to tell if one is within that margin. Signs are counted likewise. A percentage is null where the mean size is within the margin. Agreement between methods doesn't show that they're right.", "quantities": [{"quantity": "heaped less flat, for the whole cluster (positive if flat is lower), in eV", "methods_and_checks": ["Slab DFT in our DFT code, on the lowest flat and heaped clusters that a search with learned potentials and DFT found. Each semilocal method relaxed those, and any hybrid's or VASP's values are single points. A positive binding is a gain. One that breaks or much stretches a bond of the slab counts as reacted, and is used only where no other was found, or where most clusters react. A cluster is heaped if an atom sits on top of others, or stands over 1.2 Å above one and clearly further from the slab, so an upright one counts. Any other is called flat, and can be tilted, puckered or even three-dimensional. Either may be a saddle. This method missed our own marks against measurements. In r²SCAN+rVV10, dimers' binding on metals had a median error of 47% (0.09 eV; always guessing the measured median gives 34%), too strong in 6 of 14, with the right sign in 10 of 11 changes over 0.1 eV. Lone atoms' binding, nearly all on metals, had a median error of 26% (0.53 eV; always guessing the measured median gives 15%), too strong in 21 of 26, with the right sign in 48 of 62 changes over 0.1 eV. Whether the flat cluster of six is the lower gave the observed wetting in 50 of 59 pairs, and wrongly said 'wets' in 9 and 'does not wet' in 0, while guessing that metals alone are wetted gets 50. No nitride, silica or passivated face was among these. The search can miss a form's lowest cluster, and the slab, its mesh or a sheet's cell can be too small. A search of twice the effort from another seed, on 25 random pairs whose surface mostly stays intact, ended over 0.1 eV lower for 8 of 129 structures and as much higher for 1 (by at most 1.2 eV, or 11% of that one's binding against free atoms). It found 6 forms that the first hadn't, and missed 3. With a denser mesh (and a metal one layer thicker) or a wider sheet, the binding per atom of 12 clusters of four against free atoms moved by at most 0.09 eV (2%). Heaped less flat moved by at most 0.11 eV (10% of its mean size), but for one case whose new search missed the lowest heap, by 2.0 eV."], "members": [{"member": "Ag", "note": "Its own record lists doubts.", "r²SCAN+rVV10": -0.05, "PBEsol": -0.16, "rev-vdW-DF2": -0.1, "HSE06+D3(BJ)": -0.07}, {"member": "Al", "note": "Its flat form's atoms differ in height by 1.0 Å, so that form isn't a level layer. Its own record lists doubts.", "r²SCAN+rVV10": -0.87, "HSE06+D3(BJ)": -0.77}, {"member": "Au", "note": "Its own record lists doubts.", "r²SCAN+rVV10": 0.18, "PBEsol": 0.14, "rev-vdW-DF2": 0.17, "HSE06+D3(BJ)": 0.16}, {"member": "Bi", "r²SCAN+rVV10": -1.8, "PBEsol": -1.98, "rev-vdW-DF2": -1.69, "HSE06+D3(BJ)": -1.73}, {"member": "Co", "note": "Its flat form's atoms differ in height by 1.2 Å, so that form isn't a level layer. Its own record lists doubts.", "r²SCAN+rVV10": -1.26, "PBEsol": -1.79, "rev-vdW-DF2": -1.47, "HSE06+D3(BJ)": -1.0}, {"member": "Cu", "note": "Its own record lists doubts.", "r²SCAN+rVV10": -0.33, "PBEsol": -0.43, "rev-vdW-DF2": -0.18, "HSE06+D3(BJ)": -0.07}, {"member": "Fe", "note": "Its flat form's atoms differ in height by 1.2 Å, so that form isn't a level layer. Its own record lists doubts.", "r²SCAN+rVV10": -2.85, "PBEsol": -3.05, "rev-vdW-DF2": -2.77, "HSE06+D3(BJ)": -2.31}, {"member": "In", "note": "Its flat form's atoms differ in height by 1.6 Å, so that form isn't a level layer.", "r²SCAN+rVV10": -1.07, "PBEsol": -1.33, "rev-vdW-DF2": -1.03, "HSE06+D3(BJ)": -0.67}, {"member": "Ir", "note": "Its flat form's atoms differ in height by 1.1 Å, so that form isn't a level layer. Its heaped form reaches 1.5 Å deeper than the flat one, into the surface or a hollow of it, and so isn't a mound on top. Its own record lists doubts.", "r²SCAN+rVV10": -0.39, "PBEsol": -0.82, "rev-vdW-DF2": -0.3, "HSE06+D3(BJ)": -1.06}, {"member": "Mn", "note": "Its flat form's atoms differ in height by 0.9 Å, so that form isn't a level layer. Its own record lists doubts.", "r²SCAN+rVV10": -2.14, "rev-vdW-DF2": -2.67, "HSE06+D3(BJ)": -1.88}, {"member": "Nb", "note": "Its flat form's atoms differ in height by 1.5 Å, so that form isn't a level layer. A reacted structure lies 1.3 eV lower in r²SCAN+rVV10. Its own record lists doubts.", "r²SCAN+rVV10": -2.01, "PBEsol": -1.91, "rev-vdW-DF2": -1.94, "HSE06+D3(BJ)": -1.97}, {"member": "Ni", "note": "Its flat form's atoms differ in height by 1.0 Å, so that form isn't a level layer. Its own record lists doubts.", "r²SCAN+rVV10": -1.09, "PBEsol": -0.8, "rev-vdW-DF2": -0.55, "HSE06+D3(BJ)": -0.55}, {"member": "Re", "note": "Its own record lists doubts.", "r²SCAN+rVV10": -4.81, "PBEsol": -4.95, "rev-vdW-DF2": -4.41, "HSE06+D3(BJ)": -4.72}, {"member": "Ru", "note": "Its flat form's atoms differ in height by 1.1 Å, so that form isn't a level layer. Its own record lists doubts.", "r²SCAN+rVV10": -3.11, "rev-vdW-DF2": -3.12, "HSE06+D3(BJ)": -2.24}, {"member": "Sb", "note": "Its flat form's atoms differ in height by 2.0 Å, so that form isn't a level layer.", "r²SCAN+rVV10": -1.18, "PBEsol": -1.21, "rev-vdW-DF2": -1.05, "HSE06+D3(BJ)": -1.26}, {"member": "Sn", "note": "Its flat form's atoms differ in height by 1.5 Å, so that form isn't a level layer. Its own record lists doubts.", "r²SCAN+rVV10": -1.42, "PBEsol": -1.48, "rev-vdW-DF2": -1.31, "HSE06+D3(BJ)": -1.31}, {"member": "Ta", "note": "Its flat form's atoms differ in height by 1.5 Å, so that form isn't a level layer. A reacted structure lies 2.6 eV lower in r²SCAN+rVV10. Its own record lists doubts.", "r²SCAN+rVV10": -4.84, "rev-vdW-DF2": -4.69, "HSE06+D3(BJ)": -4.87}, {"member": "Zn", "note": "Its own record lists doubts.", "r²SCAN+rVV10": -1.66, "PBEsol": -1.83, "HSE06+D3(BJ)": -1.06}], "agreement": {"margin": 0.05, "all methods": {"on_each_member's_sign": {"agree": 17, "disagree": 0, "too_close_to_tell": 1}, "on_each_pair's_order": {"agree": 133, "disagree": 14, "too_close_to_tell": 6}}, "HSE06+D3(BJ) against r²SCAN+rVV10": {"on_each_member's_sign": {"agree": 17, "disagree": 0, "too_close_to_tell": 1}, "on_each_pair's_order": {"agree": 137, "disagree": 11, "too_close_to_tell": 5}, "mean_difference": 0.184, "mean_absolute_difference_as_percent_of_the_mean_size": 16.0, "mean_absolute_difference_in_changes_between_members_as_percent_of_their_mean_size": 23.3}, "rev-vdW-DF2 against r²SCAN+rVV10": {"on_each_member's_sign": {"agree": 15, "disagree": 0, "too_close_to_tell": 1}, "on_each_pair's_order": {"agree": 116, "disagree": 1, "too_close_to_tell": 3}, "mean_difference": 0.0662, "mean_absolute_difference_as_percent_of_the_mean_size": 9.4, "mean_absolute_difference_in_changes_between_members_as_percent_of_their_mean_size": 14.3}, "PBEsol against r²SCAN+rVV10": {"on_each_member's_sign": {"agree": 13, "disagree": 0, "too_close_to_tell": 1}, "on_each_pair's_order": {"agree": 85, "disagree": 3, "too_close_to_tell": 3}, "mean_difference": -0.133, "mean_absolute_difference_as_percent_of_the_mean_size": 13.1, "mean_absolute_difference_in_changes_between_members_as_percent_of_their_mean_size": 16.5}}}, {"quantity": "binding per atom, against lone adatoms, in eV", "methods_and_checks": ["Slab DFT in our DFT code, on the lowest flat and heaped clusters that a search with learned potentials and DFT found. Each semilocal method relaxed those, and any hybrid's or VASP's values are single points. A positive binding is a gain. One that breaks or much stretches a bond of the slab counts as reacted, and is used only where no other was found, or where most clusters react. A cluster is heaped if an atom sits on top of others, or stands over 1.2 Å above one and clearly further from the slab, so an upright one counts. Any other is called flat, and can be tilted, puckered or even three-dimensional. Either may be a saddle. This method missed our own marks against measurements. In r²SCAN+rVV10, dimers' binding on metals had a median error of 47% (0.09 eV; always guessing the measured median gives 34%), too strong in 6 of 14, with the right sign in 10 of 11 changes over 0.1 eV. Lone atoms' binding, nearly all on metals, had a median error of 26% (0.53 eV; always guessing the measured median gives 15%), too strong in 21 of 26, with the right sign in 48 of 62 changes over 0.1 eV. Whether the flat cluster of six is the lower gave the observed wetting in 50 of 59 pairs, and wrongly said 'wets' in 9 and 'does not wet' in 0, while guessing that metals alone are wetted gets 50. No nitride, silica or passivated face was among these. The search can miss a form's lowest cluster, and the slab, its mesh or a sheet's cell can be too small. A search of twice the effort from another seed, on 25 random pairs whose surface mostly stays intact, ended over 0.1 eV lower for 8 of 129 structures and as much higher for 1 (by at most 1.2 eV, or 11% of that one's binding against free atoms). It found 6 forms that the first hadn't, and missed 3. With a denser mesh (and a metal one layer thicker) or a wider sheet, the binding per atom of 12 clusters of four against free atoms moved by at most 0.09 eV (2%). Heaped less flat moved by at most 0.11 eV (10% of its mean size), but for one case whose new search missed the lowest heap, by 2.0 eV."], "members": [{"member": "Ag", "note": "Its own record lists doubts.", "r²SCAN+rVV10": 1.25, "PBEsol": 1.38, "rev-vdW-DF2": 1.23, "HSE06+D3(BJ)": 1.23}, {"member": "Al", "note": "Its flat form's atoms differ in height by 1.0 Å, so that form isn't a level layer. Its own record lists doubts.", "r²SCAN+rVV10": 1.25, "PBEsol": 1.33, "rev-vdW-DF2": 1.11, "HSE06+D3(BJ)": 1.19}, {"member": "Au", "note": "Its own record lists doubts.", "r²SCAN+rVV10": 1.39, "PBEsol": 1.5, "rev-vdW-DF2": 1.35, "HSE06+D3(BJ)": 1.38}, {"member": "Bi", "r²SCAN+rVV10": 1.78, "PBEsol": 2.29, "rev-vdW-DF2": 2.02, "HSE06+D3(BJ)": 1.81}, {"member": "Co", "note": "Its flat form's atoms differ in height by 1.2 Å, so that form isn't a level layer. Its own record lists doubts.", "r²SCAN+rVV10": 1.53, "PBEsol": 2.46, "rev-vdW-DF2": 2.08, "HSE06+D3(BJ)": 0.99}, {"member": "Cu", "note": "Its own record lists doubts.", "r²SCAN+rVV10": 1.41, "PBEsol": 1.54, "rev-vdW-DF2": 1.32, "HSE06+D3(BJ)": 1.25}, {"member": "Fe", "note": "Its flat form's atoms differ in height by 1.2 Å, so that form isn't a level layer. Its own record lists doubts.", "r²SCAN+rVV10": 1.65, "PBEsol": 2.39, "rev-vdW-DF2": 2.01, "HSE06+D3(BJ)": 1.08}, {"member": "In", "note": "Its flat form's atoms differ in height by 1.6 Å, so that form isn't a level layer.", "r²SCAN+rVV10": 0.99, "PBEsol": 1.16, "rev-vdW-DF2": 0.95, "HSE06+D3(BJ)": 0.79}, {"member": "Ir", "note": "Its flat form's atoms differ in height by 1.1 Å, so that form isn't a level layer. Its heaped form reaches 1.5 Å deeper than the flat one, into the surface or a hollow of it, and so isn't a mound on top. Its own record lists doubts.", "r²SCAN+rVV10": 2.29, "PBEsol": 2.15, "rev-vdW-DF2": 2.36, "HSE06+D3(BJ)": 1.92}, {"member": "Mg", "r²SCAN+rVV10": 0.55, "PBEsol": 0.57, "rev-vdW-DF2": 0.37, "HSE06+D3(BJ)": 0.37}, {"member": "Mn", "note": "Its flat form's atoms differ in height by 0.9 Å, so that form isn't a level layer. Its own record lists doubts.", "r²SCAN+rVV10": 1.17, "PBEsol": 1.76, "rev-vdW-DF2": 1.37, "HSE06+D3(BJ)": 0.83}, {"member": "Mo", "note": "Its own record lists doubts.", "r²SCAN+rVV10": 2.63, "PBEsol": 3.86, "rev-vdW-DF2": 3.57, "HSE06+D3(BJ)": 2.35}, {"member": "Nb", "note": "Its flat form's atoms differ in height by 1.5 Å, so that form isn't a level layer. A reacted structure lies 1.3 eV lower in r²SCAN+rVV10. Its own record lists doubts.", "r²SCAN+rVV10": 2.61, "PBEsol": 3.41, "rev-vdW-DF2": 3.22, "HSE06+D3(BJ)": 2.52}, {"member": "Ni", "note": "Its flat form's atoms differ in height by 1.0 Å, so that form isn't a level layer. Its own record lists doubts.", "r²SCAN+rVV10": 1.43, "PBEsol": 0.99, "rev-vdW-DF2": 1.15, "HSE06+D3(BJ)": 1.25}, {"member": "Pd", "note": "Its flat form's atoms differ in height by 1.0 Å, so that form isn't a level layer. Its own record lists doubts.", "r²SCAN+rVV10": 0.96, "PBEsol": 0.78, "rev-vdW-DF2": 0.86, "HSE06+D3(BJ)": 0.69}, {"member": "Pt", "note": "Its flat form's atoms differ in height by 1.2 Å, so that form isn't a level layer. Its own record lists doubts.", "r²SCAN+rVV10": 1.61, "PBEsol": 1.29, "rev-vdW-DF2": 1.51, "HSE06+D3(BJ)": 1.29}, {"member": "Re", "note": "Its own record lists doubts.", "r²SCAN+rVV10": 4.18, "PBEsol": 5.11, "rev-vdW-DF2": 4.64, "HSE06+D3(BJ)": 3.73}, {"member": "Rh", "note": "In HSE06+D3(BJ) and PBEsol a structure is from another search. Its own record lists doubts.", "r²SCAN+rVV10": 1.56, "PBEsol": 1.51, "rev-vdW-DF2": 1.65, "HSE06+D3(BJ)": 1.13}, {"member": "Ru", "note": "Its flat form's atoms differ in height by 1.1 Å, so that form isn't a level layer. Its own record lists doubts.", "r²SCAN+rVV10": 2.52, "PBEsol": 2.14, "rev-vdW-DF2": 2.43, "HSE06+D3(BJ)": 1.97}, {"member": "Sb", "note": "Its flat form's atoms differ in height by 2.0 Å, so that form isn't a level layer.", "r²SCAN+rVV10": 1.96, "PBEsol": 2.08, "rev-vdW-DF2": 1.95, "HSE06+D3(BJ)": 1.91}, {"member": "Sn", "note": "Its flat form's atoms differ in height by 1.5 Å, so that form isn't a level layer. Its own record lists doubts.", "r²SCAN+rVV10": 1.43, "PBEsol": 1.68, "rev-vdW-DF2": 1.49, "HSE06+D3(BJ)": 1.38}, {"member": "Ta", "note": "Its flat form's atoms differ in height by 1.5 Å, so that form isn't a level layer. A reacted structure lies 2.6 eV lower in r²SCAN+rVV10. Its own record lists doubts.", "r²SCAN+rVV10": 3.52, "PBEsol": 4.11, "rev-vdW-DF2": 3.78, "HSE06+D3(BJ)": 3.35}, {"member": "Ti", "note": "A reacted structure lies 3.7 eV lower in r²SCAN+rVV10. Its own record lists doubts.", "r²SCAN+rVV10": 1.51, "PBEsol": 2.06, "rev-vdW-DF2": 1.89, "HSE06+D3(BJ)": 1.29}, {"member": "W", "note": "Its own record lists doubts.", "r²SCAN+rVV10": 4.02, "PBEsol": 4.93, "rev-vdW-DF2": 4.53, "HSE06+D3(BJ)": 3.76}, {"member": "Zn", "note": "Its own record lists doubts.", "r²SCAN+rVV10": 0.44, "PBEsol": 0.49, "rev-vdW-DF2": 0.19, "HSE06+D3(BJ)": 0.17}], "agreement": {"margin": 0.04, "all methods": {"on_each_member's_sign": {"agree": 25, "disagree": 0}, "on_each_pair's_order": {"agree": 225, "disagree": 57, "too_close_to_tell": 18}}, "PBEsol against r²SCAN+rVV10": {"on_each_member's_sign": {"agree": 25, "disagree": 0}, "on_each_pair's_order": {"agree": 251, "disagree": 32, "too_close_to_tell": 17}, "mean_difference": 0.293, "mean_absolute_difference_as_percent_of_the_mean_size": 22.7, "mean_absolute_difference_in_changes_between_members_as_percent_of_their_mean_size": 51.0}, "rev-vdW-DF2 against r²SCAN+rVV10": {"on_each_member's_sign": {"agree": 25, "disagree": 0}, "on_each_pair's_order": {"agree": 270, "disagree": 14, "too_close_to_tell": 16}, "mean_difference": 0.136, "mean_absolute_difference_as_percent_of_the_mean_size": 13.3, "mean_absolute_difference_in_changes_between_members_as_percent_of_their_mean_size": 33.2}, "HSE06+D3(BJ) against r²SCAN+rVV10": {"on_each_member's_sign": {"agree": 25, "disagree": 0}, "on_each_pair's_order": {"agree": 253, "disagree": 25, "too_close_to_tell": 22}, "mean_difference": -0.24, "mean_absolute_difference_as_percent_of_the_mean_size": 13.3, "mean_absolute_difference_in_changes_between_members_as_percent_of_their_mean_size": 19.6}}}, {"quantity": "energy per atom over the bulk metal, in eV", "methods_and_checks": ["Slab DFT in our DFT code, on the lowest flat and heaped clusters that a search with learned potentials and DFT found. Each semilocal method relaxed those, and any hybrid's or VASP's values are single points. A positive binding is a gain. One that breaks or much stretches a bond of the slab counts as reacted, and is used only where no other was found, or where most clusters react. A cluster is heaped if an atom sits on top of others, or stands over 1.2 Å above one and clearly further from the slab, so an upright one counts. Any other is called flat, and can be tilted, puckered or even three-dimensional. Either may be a saddle. This method missed our own marks against measurements. In r²SCAN+rVV10, dimers' binding on metals had a median error of 47% (0.09 eV; always guessing the measured median gives 34%), too strong in 6 of 14, with the right sign in 10 of 11 changes over 0.1 eV. Lone atoms' binding, nearly all on metals, had a median error of 26% (0.53 eV; always guessing the measured median gives 15%), too strong in 21 of 26, with the right sign in 48 of 62 changes over 0.1 eV. Whether the flat cluster of six is the lower gave the observed wetting in 50 of 59 pairs, and wrongly said 'wets' in 9 and 'does not wet' in 0, while guessing that metals alone are wetted gets 50. No nitride, silica or passivated face was among these. The search can miss a form's lowest cluster, and the slab, its mesh or a sheet's cell can be too small. A search of twice the effort from another seed, on 25 random pairs whose surface mostly stays intact, ended over 0.1 eV lower for 8 of 129 structures and as much higher for 1 (by at most 1.2 eV, or 11% of that one's binding against free atoms). It found 6 forms that the first hadn't, and missed 3. With a denser mesh (and a metal one layer thicker) or a wider sheet, the binding per atom of 12 clusters of four against free atoms moved by at most 0.09 eV (2%). Heaped less flat moved by at most 0.11 eV (10% of its mean size), but for one case whose new search missed the lowest heap, by 2.0 eV."], "members": [{"member": "Ag", "note": "Its own record lists doubts.", "r²SCAN+rVV10": 1.2, "PBEsol": 1.17, "rev-vdW-DF2": 1.0}, {"member": "Al", "note": "Its flat form's atoms differ in height by 1.0 Å, so that form isn't a level layer. Its own record lists doubts.", "r²SCAN+rVV10": 1.19, "PBEsol": 1.2, "rev-vdW-DF2": 1.04}, {"member": "Au", "note": "Its own record lists doubts.", "r²SCAN+rVV10": 1.05, "PBEsol": 1.01, "rev-vdW-DF2": 0.86}, {"member": "Co", "note": "Its flat form's atoms differ in height by 1.2 Å, so that form isn't a level layer. Its own record lists doubts.", "r²SCAN+rVV10": 1.98, "PBEsol": 2.08, "rev-vdW-DF2": 1.92}, {"member": "Cu", "note": "Its own record lists doubts.", "r²SCAN+rVV10": 1.46, "PBEsol": 1.39, "rev-vdW-DF2": 1.25}, {"member": "Fe", "note": "Its flat form's atoms differ in height by 1.2 Å, so that form isn't a level layer. Its own record lists doubts.", "r²SCAN+rVV10": 1.97, "PBEsol": 2.09, "rev-vdW-DF2": 1.92}, {"member": "Ir", "note": "Its flat form's atoms differ in height by 1.1 Å, so that form isn't a level layer. Its heaped form reaches 1.5 Å deeper than the flat one, into the surface or a hollow of it, and so isn't a mound on top. Its own record lists doubts.", "r²SCAN+rVV10": 2.8, "PBEsol": 2.77, "rev-vdW-DF2": 2.64}, {"member": "Mg", "r²SCAN+rVV10": 0.91, "PBEsol": 0.89, "rev-vdW-DF2": 0.73}, {"member": "Mo", "note": "Its own record lists doubts.", "r²SCAN+rVV10": 2.62, "PBEsol": 2.57, "rev-vdW-DF2": 2.46}, {"member": "Nb", "note": "Its flat form's atoms differ in height by 1.5 Å, so that form isn't a level layer. A reacted structure lies 1.3 eV lower in r²SCAN+rVV10. Its own record lists doubts.", "r²SCAN+rVV10": 2.41, "PBEsol": 2.41, "rev-vdW-DF2": 2.3}, {"member": "Ni", "note": "Its flat form's atoms differ in height by 1.0 Å, so that form isn't a level layer. Its own record lists doubts.", "r²SCAN+rVV10": 1.8, "PBEsol": 1.88, "rev-vdW-DF2": 1.74}, {"member": "Pd", "note": "Its flat form's atoms differ in height by 1.0 Å, so that form isn't a level layer. Its own record lists doubts.", "r²SCAN+rVV10": 1.6, "PBEsol": 1.59, "rev-vdW-DF2": 1.49}, {"member": "Pt", "note": "Its flat form's atoms differ in height by 1.2 Å, so that form isn't a level layer. Its own record lists doubts.", "r²SCAN+rVV10": 1.75, "PBEsol": 1.76, "rev-vdW-DF2": 1.61}, {"member": "Re", "note": "Its own record lists doubts.", "r²SCAN+rVV10": 3.02, "PBEsol": 3.0, "rev-vdW-DF2": 2.86}, {"member": "Rh", "note": "In HSE06+D3(BJ) and PBEsol a structure is from another search. Its own record lists doubts.", "r²SCAN+rVV10": 2.21, "PBEsol": 2.21, "rev-vdW-DF2": 2.12}, {"member": "Ru", "note": "Its flat form's atoms differ in height by 1.1 Å, so that form isn't a level layer. Its own record lists doubts.", "r²SCAN+rVV10": 2.68, "PBEsol": 2.76, "rev-vdW-DF2": 2.6}, {"member": "Ta", "note": "Its flat form's atoms differ in height by 1.5 Å, so that form isn't a level layer. A reacted structure lies 2.6 eV lower in r²SCAN+rVV10. Its own record lists doubts.", "r²SCAN+rVV10": 2.87, "PBEsol": 2.79, "rev-vdW-DF2": 2.66}, {"member": "Ti", "note": "A reacted structure lies 3.7 eV lower in r²SCAN+rVV10. Its own record lists doubts.", "r²SCAN+rVV10": 1.89, "PBEsol": 1.93, "rev-vdW-DF2": 1.84}, {"member": "W", "note": "Its own record lists doubts.", "r²SCAN+rVV10": 3.28, "PBEsol": 3.13, "rev-vdW-DF2": 2.99}, {"member": "Zn", "note": "Its own record lists doubts.", "r²SCAN+rVV10": 1.0, "PBEsol": 0.98, "rev-vdW-DF2": 0.72}], "agreement": {"margin": 0.04, "all methods": {"on_each_member's_sign": {"agree": 20, "disagree": 0}, "on_each_pair's_order": {"agree": 183, "disagree": 0, "too_close_to_tell": 7}}, "PBEsol against r²SCAN+rVV10": {"on_each_member's_sign": {"agree": 20, "disagree": 0}, "on_each_pair's_order": {"agree": 184, "disagree": 0, "too_close_to_tell": 6}, "mean_difference": -0.004, "mean_absolute_difference_as_percent_of_the_mean_size": 2.4, "mean_absolute_difference_in_changes_between_members_as_percent_of_their_mean_size": 8.5}, "rev-vdW-DF2 against r²SCAN+rVV10": {"on_each_member's_sign": {"agree": 20, "disagree": 0}, "on_each_pair's_order": {"agree": 185, "disagree": 0, "too_close_to_tell": 5}, "mean_difference": -0.147, "mean_absolute_difference_as_percent_of_the_mean_size": 7.4, "mean_absolute_difference_in_changes_between_members_as_percent_of_their_mean_size": 9.6}}}]}